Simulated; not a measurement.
{"reaction": "Ta(N(CH3)2)5 + AlH(CH3)2 → TaH(N(CH3)2)4 + Al(N(CH3)2)(CH3)2", "what": "Exchange of ligands in the gas: N(CH3)2 on Ta changes places with H on the Al of AlH(CH3)2.", "about": "One reaction of two uncharged molecules in the gas. The first is a precursor for atomic layer or chemical vapour deposition, a fragment of one or the product of its earlier exchanges, and the other a co-reactant, etchant, by-product or radical that it may meet. Such reactions run where doses overlap, and are only analogues of those on a surface. The reaction was listed by rule, so the same pair may react faster in another way, and its molecules may never have been made. Each is taken as a monomer, though some, such as BH3 and many of Al's, dimerise. Formulas show which atoms are joined, and no multiple bonds.", "method": {"program": "PySCF 2.15.1, in Gaussian basis sets with density fitting. Elements beyond Kr have scalar-relativistic core potentials, and lighter ones no relativity.", "search": "The learned potential OrbMol-v2 searched each molecule's shapes, conformers and spins. It sought the path from random guesses with the bonds half made, and by drawing the free molecules together, and followed each saddle down on both sides. Isomers of one complex are taken to interconvert freely.", "structures": "The lowest few forms of each molecule and the lowest path's saddles were relaxed in ωB97X-D3(BJ), in def2-TZVP with def2-SVP on C and H. So were that path's intermediates, and the reactants' complex and the deepest one where the potential binds them by over 34 kJ/mol, in one whole spin. That functional also gave the harmonic vibrations (by finite differences), the dipoles, the Mayer bond orders and the Hirshfeld charges, whose free atoms are spherical, spin-restricted Hartree–Fock ones.", "energies": "Single points on those structures in def2-TZVPD, with no counterpoise correction. ωB97M-V is the main method, and each molecule has the spin that is lowest in it. Open shells are unrestricted, and so is a singlet saddle, pair's complex or molecule with a partly filled d shell, where ωB97X-D3(BJ) finds that lower. Those states were tested for stability only in that functional, from which the others start. The d⁰ molecules of Cr, Ru and Os were tested too, unless a doubt says otherwise, but are taken as open shells only where all four functionals prefer that by 8 kJ/mol or more, since exact exchange favours it. Other singlet molecules are restricted and untested. r²SCAN has no exact exchange, and usually puts barriers too low. Spin–orbit coupling is left out, but for the levels of free O, OH and halogen atoms, which are from separate first-order PBE0 runs in our DFT code.", "thermal_terms": "Ideal gases at 1 bar, of rigid rotors with unscaled harmonic vibrations, each in one conformer. The entropy of modes under about 100 cm⁻¹ is damped by Grimme's formula. All the methods share these terms.", "rates": "Transition-state theory from the free reactants over each saddle, with Eckart's tunnelling. That is in series with their meeting, as hard spheres 5 Å across, and with the products' parting, by detailed balance with such a meeting (or for a single product, with its falling apart at kT/h). They're forward rates, in the limit of high pressure, with any complex in a steady state. An error of 10 kJ/mol changes one eightfold at 300 °C. The shared entropies' error can be tenfold too, and isn't in the spread."}, "known_errors": ["Against measurements on small molecules, ωB97M-V missed three of our five marks. Its reaction enthalpies are off by 7 kJ/mol on average (8%) in 27 cases with no transition metal, which passed, and by 20 (24%) in 14 with one, which missed. Its 16 rates of abstraction are off threefold on average, which passed. Its 12 other rates are off twentyfold, and their changes between like cases by 106%, which missed. The worst are its only two of transition metals: Ti(NMe2)4 with NH3 is ten million times too slow, for no known reason, and Fe(CO)4 with H2, which changes spin, 20,000 times too fast. Its 20 activation energies are off by 7 kJ/mol (42%), which missed. In that order CCSD(T), which lacks that Ti case, is off by 6%, 16%, elevenfold, eightfold and 21%. Four more cases have no calculated rate. Nearly all the rates are of silanes and germanes, and none is of Mo, W, Ru, Rh or Ir, nor of an exchange between centres, a silylation, an addition to an oxo or a transfer of O.", "In 47 random cases with a rate, most of them small, a separate search from other random starts gave one over ten times higher in 1 (2%), by 300,000 times, and over ten times lower in 2.", "DFT refines only the potential's lowest saddle for a stage, unless that fails. "], "molecules": {"Ta(N(CH3)2)5": {"spin": "singlet", "reacting_bonds": ["Ta–N 2.02 Å, order 1.10"], "charges_e": ["Ta +0.73"], "dipole_D": 0.64, "symmetry_number": 2}, "AlH(CH3)2": {"spin": "singlet", "reacting_bonds": ["Al–H 1.59 Å, order 0.94"], "charges_e": ["Al +0.55"], "dipole_D": 0.75, "symmetry_number": 2}, "TaH(N(CH3)2)4": {"spin": "singlet", "reacting_bonds": ["Ta–H 1.78 Å, order 0.99"], "charges_e": ["Ta +0.65"], "dipole_D": 1.89, "symmetry_number": 1}, "Al(N(CH3)2)(CH3)2": {"spin": "singlet", "reacting_bonds": ["Al–N 1.78 Å, order 1.14"], "charges_e": ["Al +0.57"], "dipole_D": 0.17, "symmetry_number": 2}}, "reaction_enthalpy_at_298_K_kJ_mol": {"ωB97M-V": -30.6, "PW6B95-D3(BJ)": -25.7, "PBE0-D3(BJ)": -32.8, "r²SCAN-D4": -31.4, "range": "7.1 kJ/mol, 24% of their mean size", "signs": "agree"}, "of_which_zero_point_kJ_mol": 3.1, "reaction_entropy_at_298_K_J_mol_K": 19.5, "ωB97M-V_reaction_free_energy_at_1_bar_kJ_mol": {"100 °C": -37.6, "200 °C": -39.0, "300 °C": -40.3, "400 °C": -41.4}, "paths": [{"whole_spin": "singlet", "tries": 124, "path": "The lowest found. A lower one may exist.", "stages": [{"no_barrier": "On the potential the free reactants can fall together into an intermediate with both the old and the new bonds with no barrier. ωB97X-D3(BJ) single points at 23 places on that approach, from +8 to -190 kJ/mol over those molecules in their lowest spins, show none over 4 kJ/mol, though one between two of them wouldn't show, and that functional and basis tend to bind more than ωB97M-V does."}, {"saddle_between": "an intermediate with both the old and the new bonds and the products' complex, by descents on the potential, whose saddle is like this one", "imaginary_mode_cm-1": "109i", "enthalpy_over_the_free_reactants_at_298_K_kJ_mol": {"ωB97M-V": -128.6, "PW6B95-D3(BJ)": -131.5, "PBE0-D3(BJ)": -126.8, "r²SCAN-D4": -118.0, "range": "13.5 kJ/mol, 11% of their mean size", "signs": "agree"}, "of_which_zero_point_kJ_mol": 20.0, "entropy_at_298_K_J_mol_K": -231.2, "parting": ["Ta–N 2.34 Å, order 0.42", "Al–H 1.80 Å, order 0.36"], "forming": ["Ta–H 1.89 Å, order 0.55", "Al–N 1.92 Å, order 0.66"], "other_bonds_between_the_two": ["Ta–Al 2.87 Å, order 0.16", "N–Al 2.40 Å, order 0.26"], "charge_on_the_first_reactants_atoms_e": 0.2, "structure_Å": "Ta 0.00 0.00 0.00; C 0.92 -2.71 1.33; H 1.01 -3.61 0.70; H -0.09 -2.68 1.75; H 1.65 -2.82 2.15; N 1.19 -1.51 0.55; C 2.56 -1.53 0.06; H 3.28 -1.49 0.91; H 2.77 -2.46 -0.50; H 2.77 -0.68 -0.60; C 1.23 0.45 3.01; H 1.07 0.82 4.04; H 1.14 -0.64 3.01; H 2.27 0.71 2.73; N 0.26 1.05 2.08; C 0.30 2.51 2.21; H 0.04 2.82 3.24; H -0.43 2.98 1.54; H 1.29 2.92 1.98; C -1.46 -0.40 -2.69; H -1.86 0.57 -2.38; H -0.96 -0.26 -3.67; H -2.31 -1.09 -2.85; N -0.52 -0.93 -1.71; C 0.03 -2.18 -2.22; H 0.62 -2.00 -3.14; H -0.78 -2.89 -2.47; H 0.68 -2.65 -1.48; C -1.99 2.27 -0.38; H -2.47 2.30 -1.38; H -1.00 2.74 -0.47; H -2.61 2.88 0.30; N -1.87 0.90 0.10; C -3.17 0.24 0.04; H -3.11 -0.78 0.45; H -3.54 0.15 -1.00; H -3.93 0.80 0.62; C 1.21 1.81 -2.11; H 1.21 2.92 -2.17; H 0.29 1.46 -2.58; H 2.06 1.44 -2.71; N 1.30 1.37 -0.72; C 2.49 1.91 -0.10; H 2.46 3.02 -0.04; H 3.39 1.64 -0.68; H 2.62 1.52 0.91; Al -1.51 0.37 2.41; C -1.62 -1.02 3.83; H -2.58 -1.55 3.75; H -1.62 -0.55 4.84; H -0.83 -1.79 3.82; C -2.83 1.74 2.95; H -3.83 1.28 3.08; H -2.53 2.08 3.96; H -2.96 2.64 2.33; H -1.04 -0.93 1.26"}], "lowest_complexes_found": [{"what": "an intermediate with both the old and the new bonds", "enthalpy_over_the_free_reactants_at_298_K_kJ_mol": {"ωB97M-V": -151.9, "PW6B95-D3(BJ)": -153.1, "PBE0-D3(BJ)": -150.5, "r²SCAN-D4": -145.4, "range": "7.7 kJ/mol, 5% of their mean size", "signs": "agree"}, "entropy_at_298_K_J_mol_K": -211.2, "parting": ["Ta–N 2.33 Å, order 0.43", "Al–H 1.68 Å, order 0.53"], "forming": ["Ta–H 1.99 Å, order 0.34", "Al–N 1.95 Å, order 0.64"], "charge_on_the_first_reactants_atoms_e": 0.15}, {"what": "the reactants' complex", "enthalpy_over_the_free_reactants_at_298_K_kJ_mol": {"ωB97M-V": -91.2, "PW6B95-D3(BJ)": -97.8, "PBE0-D3(BJ)": -84.8, "r²SCAN-D4": -83.7, "range": "14.1 kJ/mol, 16% of their mean size", "signs": "agree"}, "entropy_at_298_K_J_mol_K": -234.8, "parting": ["Ta–N 2.31 Å, order 0.47", "Al–H 1.60 Å, order 0.97"], "forming": ["Ta–H 3.78 Å, order 0.00", "Al–N 1.93 Å, order 0.63"], "other_bonds_between_the_two": ["Ta–C 2.59 Å, order 0.48"], "charge_on_the_first_reactants_atoms_e": 0.19}]}], "rates": {"°C": [100, 200, 300, 400], "log10_rate_constant_cm3_per_molecule_and_s": {"ωB97M-V": [-9.5, -9.5, -9.4, -9.4], "PW6B95-D3(BJ)": [-9.5, -9.5, -9.4, -9.4], "PBE0-D3(BJ)": [-9.5, -9.5, -9.4, -9.4], "r²SCAN-D4": [-9.5, -9.5, -9.4, -9.4], "range": [0.0, 0.0, 0.0, 0.0]}, "ωB97M-V_log10_chance_per_collision": [0.0, 0.0, 0.0, 0.0], "ωB97M-V_limited_at_300_°C_by": "the reactants' meeting, so this is only a ceiling, and the need to line up can make the real rate far lower", "ωB97M-V_tunnelling_factor_at_the_highest_saddle": [1.0, 1.0, 1.0, 1.0]}, "doubts": ["Some of these results are doubtful; see the notes after them."], "notes_on_the_results": {"doubts": ["Its highest saddle lies below the free reactants in electronic energy, where transition-state theory overstates the rate."]}, "run_times": ["search over shapes, conformers and spins, with the learned potential OrbMol-v2, 2 runs (38 to 46 atoms): 218 to 223 s each on 16 vCPUs (AMD EPYC, Intel Xeon).", "ωB97X-D3(BJ) relaxations and vibrations, and single points in four functionals, in PySCF (46 atoms): 8,512 s on 32 vCPUs (AMD EPYC).", "search over shapes, conformers and spins, with the learned potential OrbMol-v2, 2 runs (10 to 18 atoms): 15 to 38 s each on 4 vCPUs (AMD EPYC).", "ωB97X-D3(BJ) relaxations and vibrations, and single points in four functionals, in PySCF (10 atoms): 106 s on 4 vCPUs (AMD EPYC).", "ωB97X-D3(BJ) relaxations and vibrations, and single points in four functionals, in PySCF (38 atoms): 7,620 s on 16 vCPUs (AMD EPYC).", "ωB97X-D3(BJ) relaxations and vibrations, and single points in four functionals, in PySCF (18 atoms): 494 s on 8 vCPUs (Intel Xeon).", "search for a reaction's path, with the learned potential OrbMol-v2 (56 atoms): 7,838 s on 16 vCPUs (AMD EPYC).", "ωB97X-D3(BJ) single points along a path, in PySCF (56 atoms): 2,291 s on 32 vCPUs (AMD EPYC).", "ωB97X-D3(BJ) saddle search and vibrations, and single points in four functionals, in PySCF (56 atoms): 13,431 s on 32 vCPUs (AMD EPYC).", "ωB97X-D3(BJ) relaxation of a complex, its vibrations, and single points in four functionals, in PySCF, 2 runs (56 atoms): 21,183 to 23,560 s each on 32 vCPUs (AMD EPYC, Intel Xeon)."]}